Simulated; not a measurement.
{"what": "One Ne atom of 25 eV hits bare Si(100), with buckled dimers (p(2×2)), along the normal, as an ion from a plasma would", "aimed_at": "a point 0.1 Å from the highest Si atom", "series": "Other records change one of the energy, the projectile, the angle, the aim and the surface.", "method": "Born–Oppenheimer dynamics on r²SCAN forces from plane-wave PAW DFT in VASP, at a cutoff of 400 eV, with the PAW files Si_GW, H_GW and Ne_GW, the Γ point, Gaussian smearing of 0.08 eV and no dipole correction. Our script moved the atoms by velocity Verlet, with a varying time step. The slab was relaxed in r²SCAN, to forces of 0.04 eV/Å, and starts at rest, with no thermal or zero-point motion. The Ne arrives as a neutral atom with 25 eV far from the surface, and stands for an ion that has been neutralised on its way in. The atoms at the slab's back are on weak springs, with friction and a mass of at least 16 daltons, so that they take up the shock as a deep solid would. Atoms over 6.1 Å to the side of the first contact have a weaker friction, which takes up what would have spread sideways, unless the projectile has touched them or they're off their sites. Spin-polarised states are tried as atoms come loose. They're also tried every 70 steps while a bond is broken. From 177 fs on, up to 32 more trials come every four steps while a recoil of B, C, N, O, S, Se, Mo or W that has been torn from its bonds has no moment, or has come back with a high spin (when a lower one is tried), and up to 20 of them every ten steps while a bond is broken and there's no spin. A torn recoil counts as loose. If a trial's state is lower, and the atom or group that gains the moment is loose, that gets the difference back as motion, having been pulled back by too high a state. Otherwise the difference is lost. Whatever comes clear of the slab is taken out of the cell, and its energy is corrected for the rest of its way by calculating it and the slab apart. The run ends 60 fs after the last atom had 1 eV or was on its way out, or at a limit of time or steps. It goes on for up to 510 fs after the hardest collision while a halogen, or a projectile heavier than He, is driven in and most of the energy is potential, since it may then rebound. This one first stopped at 177 fs, and was continued in case a displaced atom had been slow only at its turning point. If a bond has changed, an atom other than H is over 2 Å from its place, or the slab has gained or lost an atom, it's then relaxed with its back held, which is a sudden quench.", "surface": "The slab was cut from the bulk crystal, with 7 atomic layers and an H-capped back. The lowest 2 layers and their H are held. The p(2×2) buckling stands in for the real face's closely related c(4×2). For this impact it was repeated sideways, to 2 times the area and thickened by 2.7 Å of its crystal. The cell is Si₁₄₄H₃₂, over 236 Å², and 11.9 Å thick. Here only 64 atoms count as its back, and the rest are free.", "known_errors": "This is one trajectory, and no yield or mean. The first collision changes smoothly with the aim and the energy, but what leaves and what damage stays can change wholly with a shift of a few tenths of an Å, as a real surface's vibrations would bring. The surface is undamaged, where one under a plasma is soon disordered. The electrons stay in their ground state, so an ion's neutralisation energy and any heating of the electrons are left out. The usual cells' sizes and frictions were tested with the learned potential NEP89 and a ZBL repulsion, on 780 impacts of Ar at 25 to 75 eV on 13 surfaces, against cells of about 800 to 1,500 atoms, which for the amorphous ones were wider but no deeper. The projectile's fate was the same in 97%, and the energy that it kept differed by a mean 0.4% of the impact's. Where either cell lost an atom off its top, both lost as many in about 70%. The counts of broken bonds differed by 28% of their mean. This sort of impact hasn't been checked against measurements.", "depths": "Depths count down from the host's top, which is the highest atom of its own elements in the slab at rest, outside any loose molecule, and are negative above that. Bonds are judged by distance.", "first_atoms_near_the_line_of_flight_in_r²SCAN": [{"atom": "Si", "depth_Å": 0.01, "off_the_line_by_Å": 0.1, "bonded_to": "3 Si", "its_shortest_bond_Å": 2.32}, {"atom": "Si", "depth_Å": 1.45, "off_the_line_by_Å": 1.82, "bonded_to": "4 Si", "its_shortest_bond_Å": 2.33}, {"atom": "Si", "depth_Å": 1.45, "off_the_line_by_Å": 1.99, "bonded_to": "4 Si", "its_shortest_bond_Å": 2.33}, {"atom": "Si", "depth_Å": 4.31, "off_the_line_by_Å": 1.22, "bonded_to": "4 Si", "its_shortest_bond_Å": 2.33}], "outcome_in_r²SCAN": "The Ne is reflected, and keeps 0.90 eV (3.6% of its energy). Nothing else leaves within 528 fs. Once relaxed, atoms of the slab that have moved by over 1 Å: 4 Si (the deepest began 5.5 Å beneath the host's top), of which 2 took a like atom's place. The furthest move is 4.56 Å. Bonds between its remaining atoms that are broken: 10 Si–Si. New ones: 15 Si–Si (2.31 to 2.76 Å).", "the_trajectory_in_r²SCAN": {"fs": 528, "steps": 212, "the_projectile's_greatest_depth_Å": -0.86, "its_closest_approaches_Å": {"Si": 1.16}, "falls_to_a_lower_electronic_state": ["0.08 eV at 180 fs"], "what_came_clear": [{"what": "Ne", "through": "the top", "clear_after_fs": 64, "kinetic_energy_far_away_eV": 0.9, "degrees_from_the_normal": 33, "turned_by_degrees": 147, "cost_of_the_rest_of_its_way_when_taken_out_eV": 0.0}], "greatest_kinetic_energy_of_one_of_the_slab's_atoms_eV": {"Si": {"in_the_trajectory": 20.45, "from_a_head-on_collision_of_two_free_atoms": 24.33}}, "where_the_energy_is_at_the_end_eV": {"the_motion_of_all_that_left": 0.9, "the_motion_of_all_that_stayed": 4.22, "potential_energy": 10.2, "taken_up_by_friction": 9.59, "lost_in_changes_of_electronic_state": 0.08, "lost_by_the_total's_error": 0.03}, "some_steps": {"columns": ["fs", "the projectile's depth, Å", "its kinetic energy, eV", "its nearest atom, Å", "the slab's kinetic energy, eV", "the potential energy, eV"], "rows": [[0.8, -3.27, 24.95, "Si 3.28", 0.0, 0.05], [5.1, -2.62, 24.68, "Si 2.63", 0.0, 0.3], [9.3, -1.97, 23.3, "Si 1.99", 0.02, 1.65], [13.8, -1.33, 17.81, "Si 1.39", 0.53, 6.59], [17.1, -0.98, 5.51, "Si 1.16", 5.65, 13.98], [29.6, -0.98, 0.69, "Si 2.55", 21.73, 2.58], [52.3, -1.5, 0.88, "Si 3.42", 14.82, 9.21], [93.6, null, null, null, 7.66, 16.39], [513.4, null, null, null, 4.69, 9.96]]}}, "the_hardest_collision": {"about": "The step with the greatest force on the projectile, before anything had left. Its potential energy counts from the slab at rest and the projectile far away, and is a single point in each method on r²SCAN's structures. ", "fs": 17.1, "depth_Å": -0.98, "nearest_atom": "Si", "distance_Å": 1.16, "the_projectile's_kinetic_energy_eV": 5.51, "potential_energy_eV": {"r²SCAN": 13.98, "r²SCAN+rVV10": 13.9, "PBEsol": 13.79, "RPBE": 14.76}, "the_methods'_spread": "0.97 eV, which is 4% of the impact's energy"}, "afterwards": {"about": "The slab was relaxed in r²SCAN to forces of 0.03 eV/Å, which can leave a few tenths of an eV of strain. The lasting energy is that of this slab, and of each atom or group that was taken out, relaxed and at rest, over the untouched slab's and the free projectile's. The other methods' are single points on r²SCAN's structures. One k-point couples the damage to its periodic images, so each method's value includes +0.86 eV, by which a shifted 2×2 mesh changes r²SCAN's on the same structures.", "lasting_energy_eV (negative is downhill)": {"r²SCAN": 5.75, "r²SCAN+rVV10": 5.62, "PBEsol": 4.45, "RPBE": 5.35}, "methods_on_its_sign": "they agree", "starting_places_with_no_like_atom_within_1_Å": "2 Si", "the_furthest_moves_of_over_1_Å": ["Si from -0.09 -0.03 -0.01 to 0.79 -0.93 -4.39", "Si from 2.19 -2.32 -5.55 to 4.88 -5.01 -8.01", "Si from 0.79 -0.92 -4.31 to 2.20 -2.33 -5.59", "Si from 1.47 -1.60 -0.71 to 2.69 -2.83 -0.16"]}, "starting_structure": {"about": "36 atoms at and beneath the first contact, relaxed in r²SCAN. All places are in Cartesian Å, with x and y from the aim, and z from the host's top. The line of flight crosses x = y = 0 at z = -0.01.", "cell": [[10.872, 10.872, 0.0], [-10.872, 10.872, 0.0], [0.0, 0.0, 25.9]], "r²SCAN_gap_on_these_k-points_eV": 0.43, "atoms": ["Si 4.44 0.87 0.00", "Si -1.00 -4.56 0.00", "Si -1.00 6.31 0.00", "Si -6.43 0.87 0.00", "Si -0.09 -0.03 -0.01", "Si -3.97 3.84 -0.70", "Si 1.47 -1.60 -0.71", "Si 2.88 2.43 -0.71", "Si -2.56 -3.00 -0.71", "Si 0.66 -3.66 -1.43", "Si -4.78 1.78 -1.43", "Si 6.10 1.78 -1.43", "Si 3.53 -0.79 -1.44", "Si -1.91 4.65 -1.43", "Si 0.82 1.62 -1.45", "Si -1.75 -0.95 -1.45", "Si 3.69 4.49 -1.45", "Si -4.62 -3.81 -1.45", "Si -0.55 3.14 -2.67", "Si -3.26 0.42 -2.67", "Si 4.89 -2.30 -2.68", "Si 2.17 -5.02 -2.67", "Si 2.18 0.41 -2.98", "Si -0.54 -2.30 -2.98", "Si 4.90 3.13 -2.98", "Si -1.93 1.80 -4.08", "Si 0.84 4.47 -4.08", "Si -4.60 -0.96 -4.08", "Si 3.51 -3.64 -4.08", "Si 0.79 -0.92 -4.31", "Si 3.55 1.75 -4.31", "Si -1.88 -3.68 -4.31", "Si -0.60 0.47 -5.55", "Si 2.19 -2.32 -5.55", "Si 2.16 3.15 -5.55", "Si -3.28 -2.28 -5.55"]}, "run_times": ["r²SCAN relaxation in VASP (176 atoms): 1,310 s on 32 vCPUs (Intel Xeon).", "single points of a free atom or molecule in VASP, in several spin states (r²SCAN) (1 atoms): 35 s on 16 vCPUs (AMD EPYC).", "a leg of a r²SCAN trajectory in VASP, 5 runs (177 atoms): 5,608 to 7,392 s each on 32 vCPUs (AMD EPYC, Intel Xeon).", "r²SCAN relaxation in VASP, after an impact, 2 runs (176 atoms): 2,938 to 4,943 s each on 32 vCPUs (AMD EPYC).", "single points in VASP (r²SCAN, r²SCAN+rVV10, PBEsol, RPBE), 3 runs (176 to 177 atoms): 286 to 1,331 s each on 32 vCPUs (AMD EPYC, Intel Xeon).", "single points of a free atom or molecule in VASP, in several spin states (r²SCAN, r²SCAN+rVV10, PBEsol, RPBE) (1 atoms): 72 s on 16 vCPUs (AMD EPYC).", "single point in VASP (r²SCAN), 2 runs (176 atoms): 540 to 1,537 s each on 32 vCPUs (Intel Xeon).", "r²SCAN single point in VASP, with Bader's charges by critic2 (176 atoms): 283 s on 32 vCPUs (AMD EPYC)."]}